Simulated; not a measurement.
{"formula": "Ca2MnPt3", "space_group": "R-3m", "property": "altermagnetism and spin splitting", "method": {"name": "r²SCAN", "program": "dft", "known_error": "Its classing of a given order agreed with a second analysis for all 137 antiferromagnets in our tests, so it is as sure as the calculated order and structure."}, "notes": ["In the calculated order, spins are opposed in all of the Mn–Mn pairs at 5.26 Å and in none at 5.59 Å. The real crystal's pattern can be another.", "The values leave out spin–orbit coupling.", "The remaining notes are on the crystal's structure and ground state.", "r²SCAN can give a metal moments that are too large, or that the real one lacks, and can choose the wrong order."], "values": {"is_altermagnet": false, "largest_spin_moment_within_a_sphere_μB": 3.93}, "structure": {"cell": {"a": 5.585, "c": 12.476}, "sites": [["Ca", "6c", 0, 0, 0.3751], ["Mn", "3a", 0, 0, 0], ["Pt", "9d", 0.5, 0, 0.5]], "relaxed_in": "r²SCAN", "starting_structure": "a guess, made by putting other elements into another crystal's structure, and relaxing or resizing it with learned potentials"}, "ground_state": {"method": "r²SCAN", "program": "dft", "energy_above_hull_meV_per_atom": 0, "magnetic_order": "antiferromagnetic"}, "notes_on_the_results": {"notes": ["It isn't an altermagnet, since a translation takes one spin's atoms to the other's, which makes the two spins' bands the same at every k-point. None of the orders that were searched is one."]}}